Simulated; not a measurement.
{"title": "Ordered monolayers of R–PO(OH)₂ (R = 1H,1H,2H,2H-perfluorodecyl) on bare Au(111)", "method": "Plane-wave PAW DFT in VASP 6.6.1, at 0 K with no vibrations. rev-vdW-DF2 relaxed the structures, and r²SCAN+rVV10, optB88-vdW and BEEF-vdW are single points on those. The three vdW-DFs use VASP's recommended PAW datasets at 500 eV, and r²SCAN+rVV10 harder ones at 600 eV. The single points have real-space projectors, a dipole correction and on a metal a finer mesh of k-points than the relaxations. Smearing is Gaussian, of 0.15 eV on a metal and otherwise 0.03, and energies are extrapolated to none. At each density, rigid molecules with extended chains were packed from random starts, the learned potential PET-MAD-S with D3 relaxed and varied the best of those, and DFT relaxed the lowest few. The free molecule is the lowest of up to four conformers, with its chain extended.", "known_errors": "This kind of calculation missed our marks against measured monolayers, each of which was compared at its measured density, or else at the one with the lowest energy per molecule. For 33 layers the change of work function was off by 0.5 to 0.6 eV (69 to 87%, by the functional), mostly too negative, which is about as poor as guessing one value. Only 8 of those were measured from a clean face, and there rev-vdW-DF2 was off by 0.4 eV (56%). The tilts of 22 were off by 23° (109%), mostly too large. The thicknesses of 13 were off by 18%, and the densities of 18 by 19%, both mostly too small. The energies are unchecked. A second, harder search of 55 random layers found a packing over 0.1 eV lower for 3 of them, by up to 0.3 eV (16%). It moved their changes of work function, which depend strongly on the packing, by about 0.14 eV (12%) on average, and by up to 1.6 eV. Finer k-points moved 16 layers' energies by at most 0.02 eV (0.3% on average). The layer is a perfect crystal with at most three molecules in its cell, on a flat face. So small a cell can space the heads unevenly, which overstates a layer's crowding. A real layer has disordered chains, domains and pinholes, and may rebuild the face, as thiolates do on Cu, Ag and Au by binding adatoms. The search started from the stated form of the head, with acidic protons free to move, so another form may be lower. No barrier to forming the layer, or to its falling apart, was calculated. The energies leave out the entropy that a gas loses on binding, and any solvent, so they don't by themselves say which density forms. ", "face": {"name": "bare Au(111)", "made": "The slab was cut from the bulk crystal, with 4 atomic layers. The lowest 2 are held at the bulk's places. It keeps the lattice constants of r²SCAN+rVV10, and was relaxed again in each layer's own cell.", "caveat": "The slab lacks the real face's herringbone reconstruction."}, "molecule": {"formula": "C₁₀H₆F₁₇O₃P", "smiles": "OP(=O)(O)CCC(F)(F)C(F)(F)C(F)(F)C(F)(F)C(F)(F)C(F)(F)C(F)(F)C(F)(F)F", "R": "1H,1H,2H,2H-perfluorodecyl"}, "equation": "R–PO(OH)₂ → RPO₃* + H₂", "notation": "* marks what is on the face, and a negative energy is downhill from the clean face and the gas. A tilt is from the face's normal, and the thickness runs from the clean face's highest atom to each molecule's highest, both other than H, and is averaged over the cell's molecules. The change of work function is that of the vacuum level over the face, against that under the slab.", "layers": [{"molecules_per_nm²": 3.43, "area_per_molecule_Å²": 29.1, "molecules_in_the_cell": 1, "k_points": "8×8", "energy_of_the_equation_per_molecule_eV": {"rev-vdW-DF2": 0.52, "r²SCAN+rVV10": 0.29, "optB88-vdW": -0.03, "BEEF-vdW": 0.77}, "energy_per_area_in_rev-vdW-DF2_eV_per_nm²": 1.8, "change_of_work_function_eV": {"rev-vdW-DF2": 1.88, "r²SCAN+rVV10": 2.13, "optB88-vdW": 1.95, "BEEF-vdW": 2.22}, "work_function_of_the_clean_slab_eV": {"rev-vdW-DF2": 5.47, "r²SCAN+rVV10": 5.28, "optB88-vdW": 5.49, "BEEF-vdW": 5.37}, "tilt_of_each_tail_degrees": [31], "thickness_Å": 15.1, "gauche_bonds_within_the_cell's_tails": 0, "each_molecule's_bonds_to_the_face_Å": ["O–Au 2.16, O–Au 2.17, O–Au 2.18"], "packings_relaxed_with_the_potential": 78}, {"molecules_per_nm²": 2.75, "area_per_molecule_Å²": 36.4, "molecules_in_the_cell": 1, "k_points": "6×9", "energy_of_the_equation_per_molecule_eV": {"rev-vdW-DF2": 0.51, "r²SCAN+rVV10": 0.26, "optB88-vdW": -0.01, "BEEF-vdW": 0.77}, "energy_per_area_in_rev-vdW-DF2_eV_per_nm²": 1.4, "change_of_work_function_eV": {"rev-vdW-DF2": 1.82, "r²SCAN+rVV10": 2.03, "optB88-vdW": 1.89, "BEEF-vdW": 2.1}, "work_function_of_the_clean_slab_eV": {"rev-vdW-DF2": 5.47, "r²SCAN+rVV10": 5.28, "optB88-vdW": 5.49, "BEEF-vdW": 5.37}, "tilt_of_each_tail_degrees": [48], "thickness_Å": 13.0, "gauche_bonds_within_the_cell's_tails": 0, "each_molecule's_bonds_to_the_face_Å": ["O–Au 2.13, O–Au 2.14, O–Au 2.19"], "packings_relaxed_with_the_potential": 80, "DFT's_other_packings_above_it_eV_per_molecule": [0.0, 0.03]}, {"molecules_per_nm²": 2.29, "area_per_molecule_Å²": 43.7, "molecules_in_the_cell": 1, "k_points": "5×8", "energy_of_the_equation_per_molecule_eV": {"rev-vdW-DF2": 0.56, "r²SCAN+rVV10": 0.33, "optB88-vdW": 0.1, "BEEF-vdW": 0.85}, "energy_per_area_in_rev-vdW-DF2_eV_per_nm²": 1.3, "change_of_work_function_eV": {"rev-vdW-DF2": 1.62, "r²SCAN+rVV10": 1.79, "optB88-vdW": 1.67, "BEEF-vdW": 1.87}, "work_function_of_the_clean_slab_eV": {"rev-vdW-DF2": 5.48, "r²SCAN+rVV10": 5.29, "optB88-vdW": 5.5, "BEEF-vdW": 5.38}, "tilt_of_each_tail_degrees": [55], "thickness_Å": 11.8, "gauche_bonds_within_the_cell's_tails": 0, "each_molecule's_bonds_to_the_face_Å": ["O–Au 2.12, O–Au 2.14, O–Au 2.20"], "packings_relaxed_with_the_potential": 80, "DFT's_other_packings_above_it_eV_per_molecule": [0.05, 0.06]}], "between_the_densities": {"molecules_per_nm²_with_the_lowest_energy_per_molecule": {"rev-vdW-DF2": 2.75, "r²SCAN+rVV10": 2.75, "optB88-vdW": 3.43, "BEEF-vdW": 3.43}, "one_density_is_within_0.05_eV_of_the_lowest_in_every_method": true, "energy_of_each_added_molecule_eV": {"from 2.29 to 2.75 per nm²": {"rev-vdW-DF2": 0.2, "r²SCAN+rVV10": -0.1, "optB88-vdW": -0.6, "BEEF-vdW": 0.4}, "from 2.75 to 3.43 per nm²": {"rev-vdW-DF2": 0.6, "r²SCAN+rVV10": 0.4, "optB88-vdW": -0.1, "BEEF-vdW": 0.7}}, "note": "An added molecule's energy is a small difference between two layers, which magnifies their errors several times."}, "structure_of_one_layer": {"molecules_per_nm²": 3.43, "cell_Å": [[5.799, 0.0, 0.0], [2.899, 5.022, 0.0], [0.0, 0.0, 42.0]], "atoms_Å": ["Au 4.35 4.18 1.00 held", "Au 5.80 3.35 3.37 held", "Au 7.27 2.50 5.74", "Au 2.94 1.65 8.13", "Au 2.90 1.67 1.00 held", "Au 4.35 0.84 3.37 held", "Au 5.80 0.01 5.74", "Au 4.34 4.15 8.14", "Au 7.25 4.18 1.00 held", "Au 2.90 3.35 3.37 held", "Au 4.35 2.51 5.78", "Au 5.81 1.68 8.10", "Au 5.80 1.67 1.00 held", "Au 1.45 0.84 3.37 held", "Au 2.89 -0.02 5.75", "Au 7.26 4.17 8.10", "O 2.90 1.24 10.26", "P 1.46 0.85 10.70", "O 1.09 -0.60 10.27", "O 0.41 1.89 10.21", "C 1.39 0.91 12.50", "C 1.80 2.29 13.05", "C 1.22 2.45 14.44", "F 1.52 1.35 15.21", "F -0.16 2.52 14.35", "C 1.71 3.73 15.19", "F 3.08 3.71 15.21", "F 1.31 4.82 14.44", "C 1.19 3.89 16.66", "F 1.59 2.79 17.35", "F -0.18 3.94 16.64", "C 1.70 5.16 17.44", "F 1.40 6.27 16.71", "F 3.06 5.07 17.57", "C 1.07 5.31 18.87", "F 1.14 4.11 19.52", "F -0.24 5.68 18.74", "C 1.78 6.37 19.78", "F 3.01 5.89 20.13", "F 1.94 7.52 19.07", "C 0.97 6.71 21.09", "F 0.19 5.66 21.47", "F 0.15 7.77 20.83", "C 1.87 7.09 22.31", "F 1.09 7.61 23.29", "F 2.80 8.00 21.96", "F 2.50 5.99 22.80", "H 2.02 0.11 12.91", "H 0.34 0.68 12.76", "H 1.41 3.10 12.42", "H 2.90 2.38 13.08"]}, "run_times": ["rev-vdW-DF2 relaxation of a molecule in VASP, with the learned potential PET-MAD-S choosing the steps, 3 runs (37 atoms): 749 to 2,086 s each on 32 vCPUs (AMD EPYC).", "single points of a molecule in VASP, in rev-vdW-DF2, optB88-vdW, BEEF-vdW (37 atoms): 1,159 s on 32 vCPUs (AMD EPYC).", "single points of a molecule in VASP, in r²SCAN+rVV10 (37 atoms): 684 s on 32 vCPUs (AMD EPYC).", "rev-vdW-DF2 relaxation of a molecule in VASP, with the learned potential PET-MAD-S choosing the steps (2 atoms): 160 s on 8 vCPUs (AMD EPYC).", "single points of a molecule in VASP, in rev-vdW-DF2, optB88-vdW, BEEF-vdW (2 atoms): 206 s on 8 vCPUs (AMD EPYC).", "single points of a molecule in VASP, in r²SCAN+rVV10 (2 atoms): 183 s on 8 vCPUs (AMD EPYC).", "search over packings with the learned potential PET-MAD-S and D3, 3 runs (51 to 59 atoms): 300 to 349 s each on 16 vCPUs (AMD EPYC, Intel Xeon).", "rev-vdW-DF2 relaxation in VASP, with the learned potential PET-MAD-S choosing the steps, 9 runs (51 to 59 atoms): 863 to 3,891 s each on 32 vCPUs (AMD EPYC, Intel Xeon).", "rev-vdW-DF2 relaxation in VASP, with the learned potential PET-MAD-S choosing the steps, 8 runs (16 to 24 atoms): 512 to 1,349 s each on 16 vCPUs (AMD EPYC, Intel Xeon).", "single points in VASP, in rev-vdW-DF2, optB88-vdW, BEEF-vdW, 4 runs (51 to 59 atoms): 1,725 to 2,180 s each on 32 vCPUs (AMD EPYC, Intel Xeon).", "single points in VASP, in r²SCAN+rVV10, 6 runs (16 to 59 atoms): 1,688 to 4,948 s each on 32 vCPUs (AMD EPYC, Intel Xeon).", "single points in VASP, in rev-vdW-DF2, with spin, 3 runs (51 to 59 atoms): 635 to 1,029 s each on 32 vCPUs (AMD EPYC, Intel Xeon).", "single points in VASP, in rev-vdW-DF2, optB88-vdW, BEEF-vdW, 4 runs (16 to 24 atoms): 1,363 to 2,184 s each on 16 vCPUs (AMD EPYC, Intel Xeon)."]}